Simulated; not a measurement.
{"series": "Pairs of N on a site of O with a defect on a site of O in rock-salt MgO, at the charge +2", "what_changes": "the partner", "about": "These values are gathered from the members' own records, and the series may have further members that aren't given here. A pair of members is compared in the methods that have both. The methods disagree on it if two put it in opposite orders, each by more than any stated margin, and it's otherwise too close to tell if one is within that margin. Signs are counted likewise. A percentage is null where the mean size is within the margin. Agreement between methods doesn't show that they're right.", "quantities": [{"quantity": "the relaxation volume with the Fermi level tied to the conduction band's edge, in Å³", "methods_and_checks": ["Plane-wave PAW DFT, from supercells' stresses, with each method on its own lattice. Against measurements, and as a share of their mean size, HSE06 missed the volumes of 12 dopants in Si, Ge, GaAs and diamond by 20% on average, the pressure shifts of 16 levels in Si, Ge, GaAs and InP by 19%, and the traceless dipoles of 6 defects in Si and diamond by 26%, with every clear sign right. Most of those levels' shifts are largely the band's own. No other host was checked, and so no oxide or nitride."], "members": [{"member": "F on a site of O", "note": "In the search this pair lay above its separated parts at every Fermi level, so it isn't bound, and would last only while they can't move.", "HSE06": 28.5, "DD-r²SCAN": 28.3, "r²SCAN": 27.2}, {"member": "N on a site of O", "HSE06": 35.1, "DD-r²SCAN": 34.8, "r²SCAN": 34.3}], "agreement": {"margin": 0.7, "all methods": {"on_each_member's_sign": {"agree": 2, "disagree": 0}, "on_each_pair's_order": {"agree": 1, "disagree": 0}}, "DD-r²SCAN against HSE06": {"on_each_member's_sign": {"agree": 2, "disagree": 0}, "on_each_pair's_order": {"agree": 1, "disagree": 0}, "mean_difference": -0.25, "mean_absolute_difference_as_percent_of_the_mean_size": 0.8, "mean_absolute_difference_in_changes_between_members_as_percent_of_their_mean_size": 1.5}, "r²SCAN against HSE06": {"on_each_member's_sign": {"agree": 2, "disagree": 0}, "on_each_pair's_order": {"agree": 1, "disagree": 0}, "mean_difference": -1.05, "mean_absolute_difference_as_percent_of_the_mean_size": 3.3, "mean_absolute_difference_in_changes_between_members_as_percent_of_their_mean_size": 7.6}}}]}